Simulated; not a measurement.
{"film": "amorphous In–Ga oxide (In:Ga = 1:1)", "defect": "two H in an oxygen vacancy", "series": "Pairs of H in oxygen vacancies in amorphous In–Ga oxide (In:Ga = 1:1), from site to site", "method": "Plane-wave PAW DFT in our DFT code, at the one k-point (¼, ¼, ¼) and at the film's own fixed lattice. r²SCAN found the structures, with the middle of a smooth cutoff at 330 eV in the searches and then at 540 eV. HSE06, DD-PBE0 and HISS are single points at those structures, at 510 eV. DD-PBE0 has 1/ε∞ = 0.275 of exact exchange, by the film's calculated ε∞, and HISS is a double range-separated hybrid. An even number of electrons was relaxed without spin, and then tested for a lower magnetic state in r²SCAN, but in the hybrids only at saddles with a narrow gap. \"HSE06, relaxed\" is no single point, but has each structure converged again in HSE06. At each charge DFT relaxed starting structures about the site, and for a full shell that stayed there a learned potential proposed more. The lowest form at the site was taken, which needn't be the lowest in the cell. Where hops were searched, it then settled, step by step, into any lower minimum that it reaches with its electrons kept, either over less than 0.2 eV or, if that minimum is no hop away, by a way no higher than its lowest hop. Values are for the settled form unless they say otherwise. At charge 0 only forms with both H on metals were searched, and others may lie lower. At +2, which was searched less widely, the pair is H₂, or one H on metal with a hydroxyl near it. A hop moves an O or H by over 1.5 Å to another site, or changes what an H is bonded to. It keeps any trapped electrons at every minimum and saddle on its way, and in r²SCAN has a barrier back of at least 0.15 eV. Its barrier is r²SCAN's highest saddle over the start, with no zero-point energy or correction for images. Where it has several, those within 0.1 eV of that one were tested too, and some lower ones, as where its prefactor is large. Its rate adds the waiting time over any of them that lengthens the wait by a quarter or more in some method. An untested one may still be the slowest. A rate is along that one way, and counts no time in any minimum but the start. A hop's end may fall further. A single hop may be undone, so these aren't the activation energies of diffusion. Climbing-image nudged elastic bands (NEBs) ran towards the likeliest neighbouring minima. A saddle was sought at each hump, and any that converged was relaxed down both sides, until saddles, or NEBs with no hump, joined the two ends, or a few rounds had run. The lowest hops found are given, with each sort of end in turn. Rates are from harmonic transition-state theory with quantum modes and no thermal expansion, times Skodje and Truhlar's tunnelling factor for a parabolic barrier. A prefactor is one saddle's rate divided by exp(−barrier/kT), so it includes the zero-point energy, which the barrier leaves out. Every method's rate has r²SCAN's prefactor, in which any other mode within 15 cm⁻¹ of zero counts as 15. The modes are the whole cell's, at the lower cutoff. Structures and charges are r²SCAN's. In, Ga and Zn count as bonded to O within 2.65, 2.35 and 2.5 Å, and to H within 2.45, 2.2 and 2.25. A bond to O is broken or made if it passes that by 0.15 Å on both sides. Coordinates are in Å from the O, the vacant site, the H or the middle of two H.", "film's_making": "The film is modelled by 8 cubic, periodic and stoichiometric cells of 180 atoms, with no surface and no hydrogen of their own. A learned potential cooled each from a melt, at 10 K/ps from 1,900 to 700 K, at no pressure. r²SCAN relaxed the cells to zero pressure, though a cube keeps a shear stress of about 1 GPa, and aged them: it put a vacancy (neutral, and +2) or a proton at each O, or a hydride beside each metal atom, relaxed, undid that and relaxed again, and kept any form that was over 0.04 eV lower with no O–O or metal–metal bond. A wider search can still find lower ones. A sputtered or ALD film isn't made so, and its structure may differ.", "known_errors": "At 34 sites r²SCAN's search was repeated with twice the effort and another seed. Of their 50 lowest barriers, 37 stayed within 0.05 eV. The rest moved by a median of 24%, and three several-fold, mostly as the defect began in another form. At the full cutoff and with opposite finite differences, 12 hops' r²SCAN prefactors moved by 0.08 of a decade (root mean square; 20%), but the harmonic approximation itself wasn't tested. Converged again in cells eight times as large, in r²SCAN at the lower cutoff, 61 barriers moved by 0.10 eV (root mean square; 12% of their mean), and most where the defect rearranges the film widely. Nine more had saddles whose filled level lay over r²SCAN's conduction edge or within 0.3 eV of it, and at least four of those ionised. Even with their electrons kept at the defect, the nine fell by 25% on average (17% in HSE06 at those structures), and two by over 75%. At the same structures, 31 r²SCAN barriers differed in VASP by 0.05 eV (root mean square; 6%). Against the RPA at the same structures, 36 barriers of defects with H were on average 12% lower in r²SCAN, and 7 to 8% in HSE06 and DD-PBE0, while HISS's scattered by 12%. For 24 of bare vacancies, the root mean square difference was 5% in HSE06 and DD-PBE0, 10% in r²SCAN and 14% in HISS.", "lab_check": "We found no measured barrier or rate that is known to be this defect's, so these values are unchecked. Models of films' anneals and transistors' drift that were built on like calculations have missed their tests against measurements.", "cell": {"atoms": "In36 Ga36 O108", "side_Å": 13.2, "film's_density_g/cm³": 6.02}, "site": "cell 3, site 111 (InGa2), an O that was chosen at random, apart from its cell's others", "charges": [{"charge": "0", "start": {"vacant_O_site_in_the_perfect_film": {"its_metals_(and_how_many_O_each_has)": "Ga at 1.84 Å (4 O), Ga at 1.84 Å (4 O), In at 2.18 Å (6 O)", "Bader_charge_e": -1.32, "electron's_potential_energy_over_the_mean_at_O_eV": -0.13}, "hydrogen_is": "two H on metals", "hydrogen": [{"nearest_O_Å": 2.353, "its_metals": "Ga at 1.54 Å (3 O)", "other_H_Å": 2.21, "Bader_charge_e": -0.43}, {"nearest_O_Å": 2.519, "its_metals": "Ga at 1.64 Å (3 O), In at 2.02 Å (5 O)", "other_H_Å": 2.21, "Bader_charge_e": -0.49}]}, "search": "31 relaxations at neighbouring places, 25 NEBs and 27 saddles", "hops": [{"hop": "H moves among the metals", "saddles_on_the_way": 2, "at_the_highest": "a rearrangement on the way", "H_moves_Å": [1.17, 2.78], "film's_change": {"furthest_move": "Ga by 0.77 Å", "move_over_0.5_Å": "1 Ga and 2 O", "bonds_made": "1 Ga–O"}, "saddle": {"its_unstable_mode_moves_most": "Ga", "hydrogen": [{"nearest_O_Å": 2.535, "its_metals": "Ga at 1.61 Å (3 O)", "other_H_Å": 3.683, "Bader_charge_e": -0.46}, {"nearest_O_Å": 2.511, "its_metals": "Ga at 1.56 Å (3 O)", "other_H_Å": 3.683, "Bader_charge_e": -0.4}], "moving_O's_metals": "In at 2.10 Å (6 O), In at 2.11 Å (6 O), In at 2.14 Å (5 O)", "atoms_within_3.5_Å_of_the_moving_O_xyz": "O 0.00 0.00 0.00; In -1.25 -1.59 -0.57; In 1.58 0.92 1.05; In -1.33 1.50 -0.76; Ga -0.58 -1.11 2.40; O 2.59 -0.98 0.34; O -2.79 -0.03 -0.32; O 0.03 0.51 2.82; O 0.34 2.52 -1.49; Ga 1.83 -2.29 -0.70; O -1.89 -1.93 1.50; O 0.43 -3.15 0.09; O -1.48 -1.02 -2.69; O 2.87 1.70 -0.50; O -1.65 2.93 0.71", "imaginary_wavenumber_cm⁻¹": 86}, "end": {"hydrogen_is": "two H on metals", "hydrogen": [{"nearest_O_Å": 2.588, "its_metals": "Ga at 1.58 Å (3 O)", "other_H_Å": 3.752, "Bader_charge_e": -0.42}, {"nearest_O_Å": 2.512, "its_metals": "Ga at 1.58 Å (4 O)", "other_H_Å": 3.752, "Bader_charge_e": -0.41}]}, "end_over_the_start_eV": {"r²SCAN": 0.67, "HSE06": 0.67, "DD-PBE0": 0.66, "HISS": 0.69, "HSE06, relaxed": 0.66}, "barrier_eV": {"r²SCAN": 0.84, "HSE06": 0.85, "DD-PBE0": 0.85, "HISS": 0.87, "HSE06, relaxed": 0.85}, "barrier's_range_across_methods": {"eV": 0.03, "percent_of_their_mean": 4}, "zero-point_change_eV": -0.02, "other_saddles_that_slow_it": [{"over_r²SCAN's_highest_eV": {"r²SCAN": -0.02, "HSE06": 0.03, "DD-PBE0": 0.05, "HISS": 0.13}, "imaginary_wavenumber_cm⁻¹": 138, "zero-point_change_eV": -0.05, "prefactor_THz": {"100 °C": 10.0, "250 °C": 7.6, "400 °C": 6.5}}], "rates": {"100 °C": {"prefactor_THz": 5.7, "log10_of_the_rate_per_second": {"r²SCAN": 1.3, "HSE06": 0.9, "DD-PBE0": 0.8, "HISS": -0.6, "HSE06, relaxed": 0.9}, "range_in_decades": 1.9, "H's_rate_over_D's": 1.2}, "250 °C": {"prefactor_THz": 5.0, "log10_of_the_rate_per_second": {"r²SCAN": 4.5, "HSE06": 4.2, "DD-PBE0": 4.1, "HISS": 3.2, "HSE06, relaxed": 4.2}, "range_in_decades": 1.3, "H's_rate_over_D's": 1.1}, "400 °C": {"prefactor_THz": 4.7, "log10_of_the_rate_per_second": {"r²SCAN": 6.2, "HSE06": 6.0, "DD-PBE0": 5.9, "HISS": 5.2, "HSE06, relaxed": 6.0}, "range_in_decades": 1.0, "H's_rate_over_D's": 1.1}}, "notes": ["Its rates, and H's over D's (in r²SCAN), count the other saddle given too, while the barrier and the prefactor beside them are those of r²SCAN's highest alone. A height over it is from single points at both saddles, as the search left them, with spin tested only at a narrow gap. Relaxed HSE06 takes HSE06's."]}, {"hop": "from two H on metals to H₂", "saddles_on_the_way": 1, "H_moves_Å": [2.5, 2.56], "film's_change": {"furthest_move": "O by 0.54 Å", "move_over_0.5_Å": "1 O"}, "saddle": {"its_unstable_mode_moves_most": "H", "hydrogen": [{"nearest_O_Å": 2.649, "its_metals": "Ga at 1.88 Å (3 O), Ga at 1.91 Å (3 O), In at 2.32 Å (5 O)", "other_H_Å": 1.053, "Bader_charge_e": -0.18}, {"nearest_O_Å": 2.495, "its_metals": "In at 1.95 Å (5 O), In at 2.32 Å (5 O)", "other_H_Å": 1.053, "Bader_charge_e": -0.33}], "atoms_within_3.5_Å_of_the_moving_H_xyz": "H 0.00 0.00 0.00; H 0.23 0.88 0.53; Ga 0.13 0.23 -1.86; Ga -0.65 -1.79 0.08; In -1.36 0.88 1.66; O 1.95 -0.24 -1.77; O -1.52 -1.18 1.83; O 0.55 2.04 -1.82; O -2.80 0.51 -0.01; O 0.49 -2.74 1.20; In 0.51 3.11 -0.04; O 2.49 1.94 0.58; O -1.59 2.77 0.49; O 0.20 1.22 3.02; O -1.07 -0.23 -3.16; Ga 3.13 0.94 -0.84; O -1.79 -2.83 -0.91", "imaginary_wavenumber_cm⁻¹": 856}, "end": {"hydrogen_is": "H₂", "hydrogen": [{"nearest_O_Å": 2.216, "other_H_Å": 0.747, "Bader_charge_e": 0.05}, {"nearest_O_Å": 2.37, "other_H_Å": 0.747, "Bader_charge_e": -0.08}], "trapped_electrons": {"of_the_highest_filled_level": "Ga with 3 O has 19% (and gains 0.65 e), Ga with 3 O has 16% (and gains 0.56 e)", "closest_of_those_metals": "Ga–Ga at 2.61 Å, against 3.30 in the perfect film"}}, "end_over_the_start_eV": {"r²SCAN": 0.0, "HSE06": 0.06, "DD-PBE0": 0.1, "HISS": 0.27, "HSE06, relaxed": 0.04}, "barrier_eV": {"r²SCAN": 1.4, "HSE06": 1.49, "DD-PBE0": 1.55, "HISS": 1.81, "HSE06, relaxed": 1.48}, "barrier's_range_across_methods": {"eV": 0.41, "percent_of_their_mean": 26}, "zero-point_change_eV": -0.1, "rates": {"100 °C": {"prefactor_THz": 350.0, "log10_of_the_rate_per_second": {"r²SCAN": -4.3, "HSE06": -5.6, "DD-PBE0": -6.4, "HISS": -9.8, "HSE06, relaxed": -5.5}, "range_in_decades": 5.5, "H's_rate_over_D's": 2.6}, "250 °C": {"prefactor_THz": 150.0, "log10_of_the_rate_per_second": {"r²SCAN": 0.7, "HSE06": -0.2, "DD-PBE0": -0.8, "HISS": -3.2, "HSE06, relaxed": -0.1}, "range_in_decades": 3.9, "H's_rate_over_D's": 2.0}, "400 °C": {"prefactor_THz": 98.0, "log10_of_the_rate_per_second": {"r²SCAN": 3.5, "HSE06": 2.8, "DD-PBE0": 2.4, "HISS": 0.5, "HSE06, relaxed": 2.9}, "range_in_decades": 3.1, "H's_rate_over_D's": 1.7}}}, {"hop": "from two H on metals to one H on metal and a hydroxyl", "saddles_on_the_way": 2, "H_moves_Å": [2.44, 0.28], "film's_change": {"furthest_move": "O by 2.04 Å", "move_over_0.5_Å": "7 O, 1 Ga and 5 In", "bonds_broken": "7 In–O and 3 Ga–O", "bonds_made": "4 In–O and 3 Ga–O"}, "saddle": {"its_unstable_mode_moves_most": "H", "hydrogen": [{"nearest_O_Å": 1.39, "next_O_Å": 2.6, "between_those_O_Å": 2.91, "nearest_O's_metals": "Ga at 1.88 Å (4 O), In at 2.23 Å (6 O), In at 2.45 Å (7 O)", "its_metals": "Ga at 1.87 Å (3 O)", "other_H_Å": 2.685, "Bader_charge_e": 0.12}, {"nearest_O_Å": 2.385, "its_metals": "Ga at 1.55 Å (3 O), In at 2.31 Å (5 O)", "other_H_Å": 2.685, "Bader_charge_e": -0.45}], "atoms_within_3.5_Å_of_the_moving_H_xyz": "H 0.00 0.00 0.00; O 1.15 0.72 0.31; Ga -1.46 -1.16 -0.20; Ga 1.83 1.24 -1.35; O 0.62 0.29 -2.51; H -2.04 1.13 -1.32; O -0.72 -2.46 0.84; Ga -1.14 0.94 -2.56; O -0.99 1.75 2.18; In -2.55 1.37 0.92; O -2.62 -0.64 1.46; In 0.94 2.26 1.92; O 2.99 -0.25 -1.21; In 1.46 -1.61 -2.40; In 3.22 -0.32 1.11; O 2.03 -1.84 2.08", "imaginary_wavenumber_cm⁻¹": 1362}, "end": {"hydrogen_is": "one H on metal and a hydroxyl", "hydrogen": [{"nearest_O_Å": 0.972, "next_O_Å": 2.15, "between_those_O_Å": 3.11, "nearest_O's_metals": "Ga at 2.07 Å (5 O), In at 2.29 Å (6 O), In at 2.31 Å (7 O)", "other_H_Å": 2.554, "Bader_charge_e": 0.6}, {"nearest_O_Å": 2.488, "its_metals": "Ga at 1.88 Å (3 O), In at 1.88 Å (5 O)", "other_H_Å": 2.554, "Bader_charge_e": -0.49}], "trapped_electrons": {"of_the_highest_filled_level": "Ga with 3 O has 22% (and gains 0.74 e), Ga with 3 O has 12% (and gains 0.46 e)", "closest_of_those_metals": "Ga–Ga at 2.49 Å, against 3.30 in the perfect film"}}, "end_over_the_start_eV": {"r²SCAN": -0.04, "HSE06": -0.05, "DD-PBE0": 0.01, "HISS": 0.26, "HSE06, relaxed": -0.05}, "barrier_eV": {"r²SCAN": 1.73, "HSE06": 1.8, "DD-PBE0": 1.87, "HISS": 2.16, "HSE06, relaxed": 1.81}, "barrier's_range_across_methods": {"eV": 0.43, "percent_of_their_mean": 23}, "zero-point_change_eV": -0.12, "rates": {"100 °C": {"prefactor_THz": 5900.0, "log10_of_the_rate_per_second": {"HSE06": -8.6, "DD-PBE0": -9.5, "HISS": -13.4, "HSE06, relaxed": -8.7}, "range_in_decades": 4.8, "H's_rate_over_D's": 5.4}, "250 °C": {"prefactor_THz": 1200.0, "log10_of_the_rate_per_second": {"HSE06": -2.3, "DD-PBE0": -3.0, "HISS": -5.7, "HSE06, relaxed": -2.4}, "range_in_decades": 3.4, "H's_rate_over_D's": 2.5}, "400 °C": {"prefactor_THz": 660.0, "log10_of_the_rate_per_second": {"HSE06": 1.3, "DD-PBE0": 0.8, "HISS": -1.3, "HSE06, relaxed": 1.3}, "range_in_decades": 2.7, "H's_rate_over_D's": 1.9}}, "notes": ["At the saddle, in r²SCAN, the highest filled level lies over the conduction edge or within 0.3 eV of it, so in a larger cell the band may take its electrons."]}]}], "note_on_the_runs": "A run of rough relaxations has up to four, with the time of all and the steps of the longest.", "run_times": ["rough r²SCAN relaxations of a search, in our DFT code, 8 runs (181 atoms): 295 to 697 s each on 8 vCPUs (AMD EPYC).", "rough r²SCAN bands, with their saddles and descents, in our DFT code, 25 runs (181 atoms): 221 to 1,942 s each on 8 vCPUs (AMD EPYC).", "r²SCAN saddle search and single point, in our DFT code, 3 runs (181 atoms): 270 to 354 s each on 8 vCPUs (AMD EPYC).", "single points in HSE06, DD-PBE0, HISS, with the search for lower states, in our DFT code, 6 runs (181 atoms): 40 to 139 s each on one H200.", "HSE06 saddle search and single point, in our DFT code, 3 runs (181 atoms): 30 to 39 s each on one H200.", "r²SCAN relaxation and single point, in our DFT code, 3 runs (181 atoms): 238 to 301 s each on 8 vCPUs (AMD EPYC).", "HSE06 relaxation and single point, in our DFT code, 3 runs (181 atoms): 23 to 33 s each on one H200.", "the whole cell's rough r²SCAN force constants, by finite differences, in our DFT code, 4 runs (181 atoms): 209 to 249 s each on one H200.", "the whole cell's rough r²SCAN force constants, by finite differences, in our DFT code (181 atoms): 215 s on one H100.", "single points in r²SCAN, HSE06, DD-PBE0, HISS, with the search for lower states, in our DFT code, 2 runs (181 atoms): 43 to 65 s each on one H100."]}